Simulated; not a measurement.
{"property": "how strain changes a point defect's energies", "host": "diamond", "formula": "C", "defect": "Ge on a site of C paired with N on a site of C", "symbol": "Ge_C–N_C", "method": "Plane-wave PAW DFT, in a supercell of 256 sites with one k-point away from Γ, Gaussian smearing of 0.01 eV and no symmetry, at 0 K and without vibrations, dispersion or spin–orbit coupling. Each charge starts from its own lowest site, structure and spin, which a search of many sites, rebonded shapes and random moves had found in r²SCAN and HSE06, without strain and with an older build. HSE06 relaxed the atoms to 0.005 eV/Å without strain, and to 0.01 at each strain of the series. DD-r²SCAN and r²SCAN each moved the atoms again, without strain. Each method has its own lattice and elastic constants, and its cutoff's middle is 510 eV in HSE06, 570 eV in DD-r²SCAN and 570 eV in r²SCAN. DD-r²SCAN is a dielectric-dependent global hybrid on r²SCAN, whose 17.3% of exact exchange is the inverse of r²SCAN's optical permittivity. G₀W₀ gives only the slope of the host's gap, on r²SCAN's orbitals and lattice and among 6×6×6 k-points. Each relaxed cell was searched for lower electronic states, with an open shell's net spin held. A strained one starts from the unstrained structure and magnetic order, so another form may come lower under strain. Dipoles come from the stress less the perfect supercell's, averaged over the defect's own symmetry. Charged formation energies have Kumagai and Oba's correction, with r²SCAN's static permittivity and its slope in the strain. Their dipoles take the band edge's own slope, in place of the program's estimated offset.", "known_error": "Against measurements, and as a share of their mean size, HSE06 missed the volumes of 12 dopants in Si, Ge, GaAs and diamond by 20% on average, the pressure shifts of 16 levels in Si, Ge, GaAs and InP by 19%, and the traceless dipoles of 6 defects in Si and diamond by 26%, with every clear sign right. Most of those levels' shifts are largely the band's own. No other host was checked, and so no oxide or nitride.", "definitions": "Strain and stress are positive in tension. The conventional cell's a lies along x and its b in the plane of x and y, and tensors are listed as xx, yy, zz, yz, xz and xy. The elastic dipole is minus the formation energy's slope in the strain, with the atoms' chemical potentials fixed. The relaxation volume is that energy's slope in the pressure, where 1 Å³ is 6.24 meV/GPa. It's the crystal's change of volume at a fixed number of sites. An atom's listed neighbours are only its nearest, and may leave out bonds that are over about a tenth longer. A charged defect's values depend on where its electrons go, and have the Fermi level tied to the valence band's top unless they name the conduction band. Where a strain splits either edge, dipoles and slopes take its mean, while the series takes the highest valence state and the lowest conduction one. Under biaxial strain the crystal is a film on the named plane with a free face, and under uniaxial stress a bar along the named direction with free sides, both by linear elasticity. Slopes are for the printed orientation under each equivalent plane or direction. The series takes at each sign the one that lowers the energy most, as if the defect could turn. Each charge is oriented and turned by itself, so the difference of two charges' printed slopes needn't be a level's.", "notes": [], "host_crystal": {"space_group": "Fd-3m", "a_b_c_Å": {"HSE06": [3.546, 3.546, 3.546], "DD-r²SCAN": [3.546, 3.546, 3.546], "r²SCAN": [3.56, 3.56, 3.56]}, "volume_per_atom_Å3": {"HSE06": 5.57, "DD-r²SCAN": 5.57, "r²SCAN": 5.64}, "bulk_modulus_GPa": {"HSE06": 470, "DD-r²SCAN": 471, "r²SCAN": 451}, "elastic_constants_in_HSE06_GPa": {"C11": 1138, "C12": 137, "C44": 609}, "band_gap_eV": {"HSE06": 5.33, "DD-r²SCAN": 5.62, "r²SCAN": 4.36}, "gap_under_pressure_meV_per_GPa": {"HSE06": 5.3, "DD-r²SCAN": 5.5, "r²SCAN": 5.2, "G₀W₀": 6.2}, "dipole_to_add_per_unit_charge_for_the_conduction_band_in_HSE06_eV": [2.5, 2.5, 2.5, 0.0, 0.0, 0.0]}, "states": [{"charge": 1, "net_spin_μB": 0, "structure_in_HSE06": {"point_group_within_0.04_Å": "3m", "in_words": "One N has 3 C at 1.51 Å and 1 Ge at 1.79 Å, and lies 0.22 Å from a site of C, which in the perfect crystal has 4 neighbours at a mean 1.53 Å. One Ge has 3 C at 1.76 Å and 1 N at 1.79 Å, and lies on a site of C, which in the perfect crystal has 4 neighbours at a mean 1.53 Å.", "nearest_atoms_Å": ["N 0.52 0.52 0.52", "Ge -0.52 -0.52 -0.52", "C -0.48 1.32 1.32", "C 1.32 1.32 -0.48", "C 1.32 -0.48 1.32", "C 0.53 -1.51 -1.51", "C -1.51 0.54 -1.51", "C -1.51 -1.51 0.53"]}, "Bader_charges_and_volumes_in_HSE06": "N -1.18 e and 7.2 Å³; Ge +1.82 e and 7.0 Å³", "elastic_dipole_eV": {"HSE06": [30.3, 30.3, 30.3, -1.0, -1.0, -1.0], "DD-r²SCAN": [30.5, 30.5, 30.5, -1.1, -1.1, -1.1], "r²SCAN": [30.0, 30.0, 30.0, -1.1, -1.1, -1.1]}, "relaxation_volume_Å3": {"HSE06": 10.3, "DD-r²SCAN": 10.4, "r²SCAN": 10.6}, "relaxation_volume_with_the_Fermi_level_at_the_conduction_band_Å3": {"HSE06": 11.2, "DD-r²SCAN": 11.2, "r²SCAN": 11.5}, "slopes_of_the_formation_energy": {"meV_per_%_of_biaxial_strain": {"(0 0 1), (0 1 0), (1 0 0)": {"HSE06": -533, "DD-r²SCAN": -542, "r²SCAN": -535}}, "meV_per_%_of_strain_under_uniaxial_stress": {"[1 1 0], [0 1 1], [1 0 1]": {"HSE06": -254, "DD-r²SCAN": -257, "r²SCAN": -253}, "[1 -1 0], [1 0 -1], [0 1 -1]": {"HSE06": -274, "DD-r²SCAN": -279, "r²SCAN": -275}}}}, {"charge": 0, "net_spin_μB": 1, "structure_in_HSE06": {"point_group_within_0.04_Å": "m", "in_words": "One Ge has 1 N at 1.72 Å and 3 C at 1.77 to 1.78 Å, and lies on a site of C, which in the perfect crystal has 4 neighbours at a mean 1.53 Å. One N has 2 C at 1.42 Å and 1 Ge at 1.72 Å, and lies 0.34 Å from a site of C, which in the perfect crystal has 4 neighbours at a mean 1.53 Å. The largest moments, in μB, are 0.44 on C and 0.18 on N.", "nearest_atoms_Å": ["Ge -0.43 0.60 -0.43", "N 0.43 -0.60 0.43", "C 1.31 -1.26 -0.47", "C -0.47 -1.26 1.31", "C 0.57 1.63 -1.47", "C -1.47 1.63 0.57", "C -1.48 -0.40 -1.48", "C 1.45 0.80 1.45"]}, "Bader_charges_and_volumes_in_HSE06": "Ge +1.86 e and 6.9 Å³; N -1.30 e and 7.5 Å³", "elastic_dipole_eV": {"HSE06": [31.5, 44.2, 31.5, 8.7, 1.5, 8.7], "DD-r²SCAN": [31.8, 44.6, 31.8, 9.0, 1.8, 9.0], "r²SCAN": [31.0, 43.4, 31.0, 8.8, 1.8, 8.8]}, "relaxation_volume_Å3": {"HSE06": 12.2, "DD-r²SCAN": 12.3, "r²SCAN": 12.5}, "slopes_of_the_formation_energy": {"meV_per_%_of_biaxial_strain": {"(0 0 1), (1 0 0)": {"HSE06": -682, "DD-r²SCAN": -693, "r²SCAN": -677}, "(0 1 0)": {"HSE06": -524, "DD-r²SCAN": -537, "r²SCAN": -526}}, "meV_per_%_of_strain_under_uniaxial_stress": {"[1 1 0], [0 1 1]": {"HSE06": -426, "DD-r²SCAN": -434, "r²SCAN": -423}, "[1 -1 0], [0 1 -1]": {"HSE06": -249, "DD-r²SCAN": -252, "r²SCAN": -245}, "[1 0 -1]": {"HSE06": -244, "DD-r²SCAN": -248, "r²SCAN": -241}, "[1 0 1]": {"HSE06": -275, "DD-r²SCAN": -284, "r²SCAN": -277}}}}, {"charge": -1, "net_spin_μB": 0, "structure_in_HSE06": {"point_group_within_0.04_Å": "m", "in_words": "One Ge has 1 N at 1.70 Å and 3 C at 1.78 to 1.85 Å, and lies 0.20 Å from a site of C, which in the perfect crystal has 4 neighbours at a mean 1.53 Å. One N has 2 C at 1.37 Å and 1 Ge at 1.70 Å, and lies 0.54 Å from a site of C, which in the perfect crystal has 4 neighbours at a mean 1.53 Å.", "nearest_atoms_Å": ["Ge -0.34 0.70 -0.34", "N 0.34 -0.70 0.34", "C 1.28 -1.22 -0.50", "C -0.50 -1.22 1.28", "C 0.55 1.73 -1.48", "C -1.48 1.73 0.55", "C -1.46 -0.27 -1.46"]}, "Bader_charges_and_volumes_in_HSE06": "Ge +1.88 e and 6.9 Å³; N -1.49 e and 7.3 Å³", "elastic_dipole_eV": {"HSE06": [28.0, 56.5, 28.0, 12.8, -3.8, 12.8], "DD-r²SCAN": [28.2, 57.1, 28.2, 13.1, -3.5, 13.1], "r²SCAN": [27.8, 55.3, 27.8, 12.8, -2.9, 12.8]}, "relaxation_volume_Å3": {"HSE06": 12.8, "DD-r²SCAN": 12.9, "r²SCAN": 13.1}, "relaxation_volume_with_the_Fermi_level_at_the_conduction_band_Å3": {"HSE06": 11.9, "DD-r²SCAN": 12.0, "r²SCAN": 12.3}, "slopes_of_the_formation_energy": {"meV_per_%_of_biaxial_strain": {"(0 0 1), (1 0 0)": {"HSE06": -778, "DD-r²SCAN": -790, "r²SCAN": -771}, "(0 1 0)": {"HSE06": -425, "DD-r²SCAN": -438, "r²SCAN": -437}}, "meV_per_%_of_strain_under_uniaxial_stress": {"[1 1 0], [0 1 1]": {"HSE06": -514, "DD-r²SCAN": -524, "r²SCAN": -510}, "[1 -1 0], [0 1 -1]": {"HSE06": -256, "DD-r²SCAN": -259, "r²SCAN": -251}, "[1 0 -1]": {"HSE06": -248, "DD-r²SCAN": -252, "r²SCAN": -245}, "[1 0 1]": {"HSE06": -172, "DD-r²SCAN": -182, "r²SCAN": -186}}}}], "levels": [{"transition": "(+1/0)", "above_the_valence_band_eV": {"HSE06": 3.66, "DD-r²SCAN": 3.64, "r²SCAN": 2.94}, "growth_of_its_distance_from_the_valence_band_meV_per_GPa": {"HSE06": 12, "DD-r²SCAN": 12, "r²SCAN": 11}, "growth_of_its_distance_from_the_conduction_band_meV_per_GPa": {"HSE06": -6, "DD-r²SCAN": -6, "r²SCAN": -6}}, {"transition": "(0/-1)", "above_the_valence_band_eV": {"HSE06": 4.35, "DD-r²SCAN": 4.57, "r²SCAN": 3.83}, "growth_of_its_distance_from_the_valence_band_meV_per_GPa": {"HSE06": 4, "DD-r²SCAN": 4, "r²SCAN": 4}, "growth_of_its_distance_from_the_conduction_band_meV_per_GPa": {"HSE06": 2, "DD-r²SCAN": 2, "r²SCAN": 1}}], "agreement_of_the_methods": "Each of the defect's volumes and slopes has 3 methods. Of the 23 that aren't close to zero, they agree on every sign, and their range is a median 3% of the largest size. They agree on the order of the charges' volumes.", "series_in_HSE06": {"hydrostatic_pressure": {"volume_change_%": [-1.5, 0.0, 1.5], "pressure_GPa": [7.27, 0.0, -6.85], "band_gap_eV": [5.366, 5.328, 5.291], "charge_+1": {"change_in_formation_energy_meV": [460, 0, -448], "the_same_at_the_conduction_band_meV": [498, 0, -485], "mean_distance_from_N_to_its_3_nearest_C_Å": [1.503, 1.511, 1.519], "mean_distance_from_Ge_to_its_3_nearest_C_Å": [1.752, 1.759, 1.767]}, "charge_0": {"change_in_formation_energy_meV": [543, 0, -530], "mean_distance_from_Ge_to_its_1_nearest_N_Å": [1.718, 1.724, 1.73], "mean_distance_from_N_to_its_2_nearest_C_Å": [1.415, 1.421, 1.426]}, "charge_-1": {"change_in_formation_energy_meV": [569, 0, -558], "mean_distance_from_Ge_to_its_1_nearest_N_Å": [1.693, 1.699, 1.705], "mean_distance_from_N_to_its_2_nearest_C_Å": [1.362, 1.368, 1.373]}, "(+1/0)_above_the_valence_band_eV": [3.748, 3.665, 3.583], "(0/-1)_above_the_valence_band_eV": [4.379, 4.352, 4.325]}, "biaxial_strain_on_(0 0 1)_unless_another_is_named": {"strain_%": [-2.0, -1.0, 0.0, 1.0, 2.0], "stress_GPa": [-26.73, -12.88, 0.0, 11.97, 23.08], "volume_change_per_unit_strain": 1.76, "band_gap_eV": [5.069, 5.2, 5.328, 4.952, 4.591], "rise_of_the_valence_top_beyond_its_mean_slope_meV": [146, 69, 0, 130, 254], "what_spin–orbit_coupling_would_add_to_that_rise_meV": [0, 0, 0, -5, -5], "charge_+1": {"change_in_formation_energy_meV": [1226, 606, 0, -399, -795], "the_same_at_the_conduction_band_meV": [967, 478, 0, -775, -1532], "mean_distance_from_N_to_its_3_nearest_C_Å": [1.492, 1.502, 1.511, 1.521, 1.53], "mean_distance_from_Ge_to_its_3_nearest_C_Å": [1.742, 1.751, 1.759, 1.768, 1.777]}, "charge_0": {"plane": ["(0 1 0)", "(0 1 0)", null, "(0 0 1)", "(0 0 1)"], "change_in_formation_energy_meV": [1045, 524, 0, -679, -1354], "mean_distance_from_Ge_to_its_1_nearest_N_Å": [1.713, 1.719, 1.724, 1.733, 1.741], "mean_distance_from_N_to_its_2_nearest_C_Å": [1.401, 1.411, 1.421, 1.426, 1.431]}, "charge_-1": {"plane": ["(0 1 0)", "(0 1 0)", null, "(0 0 1)", "(0 0 1)"], "change_in_formation_energy_meV": [659, 344, 0, -905, -1798], "mean_distance_from_Ge_to_its_1_nearest_N_Å": [1.696, 1.698, 1.699, 1.709, 1.719], "mean_distance_from_N_to_its_2_nearest_C_Å": [1.347, 1.357, 1.368, 1.372, 1.376]}, "(+1/0)_above_the_valence_band_eV": [3.484, 3.583, 3.665, 3.385, 3.107], "(0/-1)_above_the_valence_band_eV": [3.965, 4.172, 4.352, 4.126, 3.907]}, "uniaxial_stress_along_[1 1 0]_unless_another_is_named": {"strain_%": [-1.0, 0.0, 1.0], "stress_GPa": [-12.67, 0.0, 11.93], "volume_change_per_unit_strain": 0.87, "band_gap_eV": [5.247, 5.328, 5.13], "rise_of_the_valence_top_beyond_its_mean_slope_meV": [52, 0, 63], "what_spin–orbit_coupling_would_add_to_that_rise_meV": [-4, 0, -4], "charge_+1": {"direction": ["[1 1 0]", null, "[1 -1 0]"], "change_in_formation_energy_meV": [306, 0, -210], "the_same_at_the_conduction_band_meV": [225, 0, -408], "mean_distance_from_N_to_its_3_nearest_C_Å": [1.508, 1.511, 1.518], "mean_distance_from_Ge_to_its_3_nearest_C_Å": [1.756, 1.759, 1.764]}, "charge_0": {"direction": ["[1 0 -1]", null, "[1 1 0]"], "change_in_formation_energy_meV": [246, 0, -428], "mean_distance_from_Ge_to_its_1_nearest_N_Å": [1.722, 1.724, 1.726], "mean_distance_from_N_to_its_2_nearest_C_Å": [1.413, 1.421, 1.423]}, "charge_-1": {"direction": ["[1 0 1]", null, "[1 1 0]"], "change_in_formation_energy_meV": [105, 0, -581], "mean_distance_from_Ge_to_its_1_nearest_N_Å": [1.7, 1.699, 1.702], "mean_distance_from_N_to_its_2_nearest_C_Å": [1.363, 1.368, 1.37]}, "(+1/0)_above_the_valence_band_eV": [3.605, 3.665, 3.447], "(0/-1)_above_the_valence_band_eV": [4.211, 4.352, 4.199]}}, "run_times": ["HSE06 relaxation and search for lower states of the perfect supercell, in the DFT code (256 atoms): 982 s on 8 vCPUs (AMD EPYC).", "HSE06 relaxation and search for lower states, in the DFT code, 3 runs (256 atoms): 25 to 28 s each on one H100.", "HSE06 relaxations and searches for lower states under strain of the perfect supercell, in the DFT code, 5 runs (256 atoms): 34 to 77 s each on one H200.", "HSE06 relaxations and searches for lower states under strain, in the DFT code, 3 runs (256 atoms): 150 to 168 s each on one H100.", "HSE06 relaxations and searches for lower states under strain of the perfect supercell, in the DFT code, 2 runs (256 atoms): 44 to 67 s each on one H100.", "DD-r²SCAN relaxation and search for lower states of the perfect supercell, in the DFT code (256 atoms): 31 s on one H200.", "DD-r²SCAN relaxation and search for lower states, in the DFT code, 3 runs (256 atoms): 31 to 35 s each on one H100.", "r²SCAN relaxation and search for lower states of the perfect supercell, in the DFT code (256 atoms): 198 s on 8 vCPUs (AMD EPYC).", "r²SCAN relaxation and search for lower states, in the DFT code, 3 runs (256 atoms): 161 to 233 s each on 8 vCPUs (AMD EPYC 9755)."]}